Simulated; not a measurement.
{"material": "Fm-3m Th(110) on I-42d AgAlS₂(101)", "family": "metals on semiconductors and insulators", "design": {"substrate": "AgAlS2", "film": "Th", "fit": 1}, "method": "One abrupt interface between two stoichiometric slabs in vacuum, at 0 K, with the film strained to the substrate. Indices are on the axes of each space group's standard setting. Each crystal was relaxed beforehand in r²SCAN+rVV10 in VASP. The learned potential PET-MAD ranked its faces and endings, and with D3 chose the arrangement, and but for magnetic metals and some other magnets set the film's thinning and inner displacements and each slab's far face, which DFT holds as they are. r²SCAN+rVV10 in our DFT code (PAW, 480 eV, dipole correction) relaxed up to 6 Å on each side of the interface, and the same atoms of each slab alone, for up to three pairs of endings. The values are those of the pair with the highest work of separation less the cost of its two cuts, which is the potential's less what the bare slabs gain in DFT. Band edges are those of the unstrained bulk crystals in HSE06, plus any spin–orbit shift from r²SCAN in VASP, lined up by the atoms' potentials in each slab's middle, and followed to the interface along any field there.", "check_against_measurements": {"summary": "The barriers were compared with published measurements on 249 pairs, whatever face was measured and with a pair's two barriers related by its measured gap, and were 0.45 eV off for electrons and 0.53 for holes (root mean square), with the largest misses on wide gaps. Their differences between two substrates under one metal beat predicting none, though for electrons only narrowly without the gaps of over 5 eV, but those between two metals on one substrate didn't: they were 0.44 eV off against 0.38, though 70% of those measured at 0.2 eV or more had the right sign. The works were compared with those of 62 pairs, mostly from liquid drops on ceramics or glass and then raised by 28% (the median by which the solid metals' calculated surface energies exceed their liquids' measured surface tensions), and were 0.76 J/m² too high on average, most of all on nitrides, SiC and diamond, and their differences were worse than predicting none (1.04 against 0.54 J/m²). The dipole is unchecked. Where two metals' barriers were calculated to differ by 0.65 eV or more, the measured difference was typically a third of that, so a ranking of metals is the calculation's, and may not hold in real contacts. The 25 electron barriers that were calculated at 0.6 eV or less, with 1.5 eV or more for holes, were 0.5 eV too low on average. About a fifth of the library was added after this comparison: most of its magnets, ordered alloys and semimetals, every crystal of over 24 atoms, and those with Pr, Nd or a noble gas. Eleven electron barriers with those metals, seven of them Cr's, were then 0.77 eV off, or 0.43 without Cr on BN, which was 2.2 eV too low. Three more were stopped unfinished.", "properties": {"electron barrier": {"bar": "missed, with an error in a change of substrate of 0.63 eV, against a bar of 0.40 and 1.31 for predicting no change", "least_change_taken_as_resolved": "0.65 eV"}, "hole barrier": {"bar": "missed, with an error in a change of substrate of 0.80 eV, against a bar of 0.40 and 1.71 for predicting no change", "least_change_taken_as_resolved": "0.8 eV"}}, "failed": {"a barrier's change between two metals on one substrate": "an error of 0.44 eV, against a bar of 0.40 and 0.38 for predicting no change", "work of separation": "an error in a change of 1.04 J/m², against a bar of 0.45 and 0.54 for predicting no change"}}, "known_limit": "Against measurements of liquid metals on crystals with a gap, this method's works of separation did worse than predicting no change. They are those of ideal, clean faces, and can be many times the measured ones, above all on diamond, SiC and nitrides. Our DFT code often warns that a k-mesh, which is shifted off Γ, lacks the crystal's symmetry. For 107 bulk crystals with that warning, the HSE06 gaps were within 0.1 eV of VASP's. Its effect on the slabs is untested.", "warnings": ["Nothing tests how far the two crystals would react in time, or whether this interface could be grown. Other faces, endings or oxygen contents can give very different values."], "caution": "Some of these results are doubtful; see the notes after them.", "substrate": {"formula": "AgAlS2", "space_group": "I-42d", "lattice_lengths_A": [5.707, 5.707, 10.278], "face": "(101)", "cells_in_the_ending": 1, "outer_planes_before_relaxing": "Ag, S at 0.6 Å, Ag at 1.2 Å, S at 2.1 Å", "on_the_relaxed_bare_face": "each element's outermost atom lies at a depth of 0.0 Å for S, 0.4 Å for Ag and 2.0 Å for Al", "hse06_gap_eV": 3.19, "r2scan_rvv10_gap_without_spin_orbit_coupling_eV": 2.51, "spin_orbit_coupling_included": true, "bare_ionisation_energy_eV": 6.63, "bare_electron_affinity_eV": 3.44}, "film": {"formula": "Th", "space_group": "Fm-3m", "lattice_lengths_A": [5.022, 5.022, 5.022], "face": "(110)", "cells_in_the_ending": 1, "outer_planes_before_relaxing": "Th, Th at 1.8 Å", "note": "The lattice lengths are the unstrained crystal's, and the bare levels the strained film's.", "bare_work_function_eV": 3.19}, "fit": "6 cells of Th(110) on 3 of AgAlS₂(101), with [1-10] along [1-3-1], in 100.6 Å² and 138 atoms; the film is strained by −1.6% and −4.4% in the plane and +3.8% along its normal", "values": {"electron_barrier_eV": 0.75, "hole_barrier_eV": 2.44, "work_of_separation_J_per_m2": 2.11, "shortest_distance_across_A": 2.82, "interface_dipole_eV": -1.0}, "standard_errors": {}, "definitions": {"electron_barrier_eV": "The substrate's conduction edge less the Fermi level.", "hole_barrier_eV": "The Fermi level less the substrate's valence edge.", "work_of_separation_J_per_m2": "The energy to part the interface into two relaxed slabs, with the film still strained.", "shortest_distance_across_A": "The shortest distance between an atom of the substrate and one of the film.", "interface_dipole_eV": "How far joining raises the film's levels against the substrate's, from where a common vacuum level puts them."}, "search": ["the learned potential PET-MAD, with D3's dispersion, relaxed 32 placings of 2 pairs of endings, and has a work of separation of 2.22 J/m² for this one", "AgAlS₂ ends, before relaxing and in one cell of its face, in Ag, S at 0.6 Å, Ag at 1.2 Å, S at 2.1 Å"], "other_endings": ["in the same DFT with AgAlS₂ ending in S, Al at 0.4 Å, S at 1.0 Å, Al at 1.7 Å, which ranks 0.35 J/m² behind: electron barrier 0.53 eV, hole barrier 2.66 eV, dipole −1.12 eV and work of separation 1.75 J/m², with a bare ionisation energy of 6.97 eV for AgAlS₂ and Th–S nearest across (its joined cell's furthest atom, of Al, moved 1.81 Å; less sure, for a rearranged joined cell)"], "bonding": "shortest distance across 2.82 Å (Th–S, the film's atom first); contacts within 1.17 times their covalent radii and 0.7 Å of both atoms' shortest: Th–S 11.9 per nm² at 2.82–3.25 Å, Th–Ag 26.8 per nm² at 2.91–3.49 Å", "structure": {"cell_A": [[8.561, 5.878, 0.0], [-8.561, 5.878, 0.0], [0.0, 0.0, 44.8]], "symbols": "S Al S Al S Ag S Ag S Al S Al S Ag S Ag S Al S Al S Ag S Ag S Al S Al S Ag S Ag S Al S Al S Ag S Ag S Al S Al S Ag S Ag S Al S Al S Ag S Ag S Al S Al S Ag S Ag S Al S Al S Ag S Ag S Al S Al S Ag S Ag S Al S Al S Ag S Ag S Al S Al S Ag S Ag Th Th Th Th Th Th Th Th Th Th Th Th Th Th Th Th Th Th Th Th Th Th Th Th Th Th Th Th Th Th Th Th Th Th Th Th Th Th Th Th Th Th", "substrate_atoms": 96, "positions_from_the_learned_potential_A": [[1.36, 6.23, 6.86], [0.36, 7.85, 7.88], [1.23, 9.85, 7.66], [-0.02, 11.55, 8.41], [-1.54, 7.48, 8.94], [2.72, 9.46, 9.67], [-4.02, 5.25, 10.34], [0.01, 7.07, 10.92], [1.43, 9.01, 11.81], [0.0, 10.71, 12.22], [-1.68, 6.64, 12.84], [2.85, 8.46, 13.46], [-4.28, 4.28, 13.87], [-0.0, 6.21, 14.71], [1.68, 8.03, 15.34], [0.0, 9.85, 15.96], [-1.43, 5.91, 16.8], [2.85, 7.6, 17.21], [-4.53, 3.54, 17.83], [-5.71, 5.35, 18.45], [1.43, 7.05, 18.86], [0.0, 8.99, 19.7], [-6.88, 4.92, 20.32], [2.75, 6.64, 20.97], [-1.53, 8.61, 21.7], [-5.6, 4.44, 22.09], [1.04, 6.23, 22.85], [-0.06, 8.15, 23.3], [1.41, 9.8, 23.67], [-3.88, 5.83, 25.66], [-1.05, 8.32, 25.38], [2.56, 9.68, 26.14], [-4.35, 6.23, 6.86], [-5.34, 7.85, 7.88], [4.09, 3.97, 7.66], [2.83, 5.67, 8.41], [1.32, 1.6, 8.94], [-2.99, 9.46, 9.67], [7.4, 5.25, 10.34], [-5.7, 7.07, 10.92], [4.28, 3.14, 11.81], [2.85, 4.83, 12.22], [-7.39, 6.64, 12.84], [-2.85, 8.46, 13.46], [-1.43, 10.15, 13.87], [-5.71, 6.21, 14.71], [-4.03, 8.03, 15.34], [2.85, 3.97, 15.96], [-7.13, 5.91, 16.8], [-2.85, 7.6, 17.21], [-1.68, 9.42, 17.83], [5.71, 5.35, 18.45], [-4.28, 7.05, 18.86], [2.85, 3.11, 19.7], [4.53, 4.92, 20.32], [-2.93, 6.62, 20.92], [1.32, 2.69, 21.66], [5.64, 4.43, 22.22], [-4.41, 6.15, 22.9], [2.78, 2.04, 23.24], [4.18, 3.74, 23.84], [-0.68, 2.39, 25.99], [1.53, 1.38, 24.97], [5.74, 6.23, 26.21], [7.07, 6.23, 6.86], [-2.49, 1.97, 7.88], [-1.62, 3.97, 7.66], [-2.88, 5.67, 8.41], [4.17, 7.48, 8.94], [-0.14, 3.59, 9.67], [1.69, 5.25, 10.34], [5.71, 7.07, 10.92], [-1.43, 3.14, 11.81], [-2.85, 4.83, 12.22], [4.03, 6.64, 12.84], [0.0, 2.58, 13.46], [1.43, 4.28, 13.87], [5.71, 6.21, 14.71], [-1.18, 2.15, 15.34], [-2.85, 3.97, 15.96], [4.28, 5.91, 16.8], [-0.0, 1.72, 17.21], [1.18, 3.54, 17.83], [0.0, 5.35, 18.45], [-1.43, 1.17, 18.86], [-2.85, 3.11, 19.7], [-1.18, 4.92, 20.32], [-0.21, 0.7, 21.05], [4.28, 8.54, 21.7], [-0.08, 4.37, 22.19], [6.85, 6.15, 23.12], [-2.99, 2.17, 23.48], [-1.56, 3.92, 23.88], [2.4, 5.44, 24.8], [4.04, 7.78, 25.11], [1.67, 3.79, 26.85], [0.05, 10.92, 37.94], [-5.65, 4.05, 36.25], [-5.64, 6.99, 34.47], [-5.63, 4.06, 32.73], [-5.65, 6.84, 31.06], [2.57, 9.73, 29.28], [-6.14, 6.69, 27.63], [2.91, 7.0, 37.94], [5.76, 6.01, 36.25], [-2.79, 3.07, 34.47], [5.78, 6.02, 32.73], [-2.87, 3.14, 30.97], [5.7, 5.82, 29.19], [-3.19, 3.23, 27.49], [-2.8, 8.96, 37.94], [0.05, 7.97, 36.25], [0.07, 10.91, 34.47], [0.07, 7.98, 32.73], [-0.0, 10.96, 30.96], [-0.39, 8.43, 28.48], [-0.14, 11.03, 25.72], [0.05, 5.04, 37.94], [2.91, 4.05, 36.25], [2.92, 6.99, 34.47], [2.93, 4.06, 32.73], [2.84, 6.92, 31.05], [2.92, 3.85, 29.56], [2.63, 6.72, 27.62], [-5.65, 7.0, 37.94], [-2.8, 6.01, 36.25], [-2.79, 8.95, 34.47], [-2.78, 6.02, 32.73], [-2.72, 8.88, 31.01], [-3.04, 6.24, 28.95], [-3.56, 9.03, 26.7], [-2.8, 3.08, 37.94], [0.05, 2.09, 36.25], [0.07, 5.03, 34.47], [0.07, 2.1, 32.73], [-0.07, 5.33, 30.37], [-0.19, 2.17, 29.11], [-0.74, 5.65, 26.25]], "relaxed_positions_A": [[1.36, 6.23, 6.86], [0.36, 7.85, 7.88], [1.23, 9.85, 7.66], [-0.02, 11.55, 8.41], [-1.54, 7.48, 8.94], [2.72, 9.46, 9.67], [-4.02, 5.25, 10.34], [0.01, 7.07, 10.92], [1.43, 9.01, 11.81], [0.0, 10.71, 12.22], [-1.68, 6.64, 12.84], [2.85, 8.46, 13.46], [-4.28, 4.28, 13.87], [0.0, 6.21, 14.71], [1.68, 8.03, 15.34], [0.0, 9.85, 15.96], [-1.43, 5.91, 16.8], [2.85, 7.6, 17.21], [-4.53, 3.54, 17.83], [-5.71, 5.35, 18.45], [1.43, 7.05, 18.86], [0.0, 8.99, 19.7], [-6.88, 4.92, 20.32], [2.76, 6.67, 21.0], [-1.52, 8.61, 21.71], [-5.63, 4.43, 22.13], [1.05, 6.26, 22.83], [-0.09, 8.13, 23.35], [1.37, 9.79, 23.67], [-3.84, 5.81, 25.67], [-1.06, 8.28, 25.44], [2.45, 9.67, 26.31], [-4.35, 6.23, 6.86], [-5.34, 7.85, 7.88], [4.09, 3.97, 7.66], [2.83, 5.67, 8.41], [1.32, 1.6, 8.94], [-2.99, 9.46, 9.67], [7.4, 5.25, 10.34], [-5.7, 7.07, 10.92], [4.28, 3.14, 11.81], [2.85, 4.83, 12.22], [-7.39, 6.64, 12.84], [-2.85, 8.46, 13.46], [-1.43, 10.15, 13.87], [-5.71, 6.21, 14.71], [-4.03, 8.03, 15.34], [2.85, 3.97, 15.96], [-7.13, 5.91, 16.8], [-2.85, 7.6, 17.21], [-1.68, 9.42, 17.83], [5.71, 5.35, 18.45], [-4.28, 7.05, 18.86], [2.85, 3.11, 19.7], [4.53, 4.92, 20.32], [-2.96, 6.62, 20.98], [1.34, 2.71, 21.68], [5.64, 4.42, 22.23], [-4.43, 6.15, 22.95], [2.78, 2.05, 23.28], [4.19, 3.74, 23.85], [-0.64, 2.39, 26.09], [1.49, 1.4, 24.98], [5.73, 6.26, 26.21], [7.07, 6.23, 6.86], [-2.49, 1.97, 7.88], [-1.62, 3.97, 7.66], [-2.88, 5.67, 8.41], [4.17, 7.48, 8.94], [-0.14, 3.59, 9.67], [1.69, 5.25, 10.34], [5.71, 7.07, 10.92], [-1.43, 3.14, 11.81], [-2.85, 4.83, 12.22], [4.03, 6.64, 12.84], [0.0, 2.58, 13.46], [1.43, 4.28, 13.87], [5.71, 6.21, 14.71], [-1.18, 2.15, 15.34], [-2.85, 3.97, 15.96], [4.28, 5.91, 16.8], [0.0, 1.72, 17.21], [1.18, 3.54, 17.83], [0.0, 5.35, 18.45], [-1.43, 1.17, 18.86], [-2.85, 3.11, 19.7], [-1.18, 4.92, 20.32], [-0.21, 0.71, 21.09], [4.3, 8.57, 21.72], [-0.08, 4.39, 22.21], [6.84, 6.15, 23.11], [-2.96, 2.2, 23.52], [-1.53, 3.95, 23.9], [2.39, 5.47, 24.83], [4.03, 7.88, 25.12], [1.78, 3.72, 26.75], [-0.04, 10.91, 38.05], [-5.75, 4.04, 36.36], [-5.73, 6.98, 34.58], [-5.73, 4.05, 32.84], [-5.71, 6.93, 31.16], [2.79, 9.85, 29.43], [-6.1, 6.72, 27.61], [2.81, 6.99, 38.05], [5.67, 6.0, 36.36], [-2.88, 3.06, 34.58], [5.69, 6.01, 32.84], [-2.88, 3.1, 31.08], [5.73, 5.85, 29.22], [-3.15, 3.24, 27.46], [-2.89, 8.95, 38.05], [-0.04, 7.96, 36.36], [-0.03, 10.9, 34.58], [-0.02, 7.97, 32.84], [-0.03, 10.93, 30.86], [-0.31, 8.35, 28.6], [-0.19, 11.01, 25.73], [-0.04, 5.03, 38.05], [2.81, 4.04, 36.36], [2.83, 6.98, 34.58], [2.83, 4.05, 32.84], [2.72, 6.98, 31.1], [2.9, 3.95, 29.53], [2.72, 6.71, 27.6], [-5.75, 6.99, 38.05], [-2.89, 6.0, 36.36], [-2.88, 8.94, 34.58], [-2.87, 6.01, 32.84], [-2.71, 8.93, 31.0], [-3.02, 6.2, 29.01], [-3.51, 9.05, 26.72], [-2.89, 3.07, 38.05], [-0.04, 2.08, 36.36], [-0.03, 5.02, 34.58], [-0.02, 2.09, 32.84], [-0.09, 5.22, 30.59], [-0.12, 2.26, 29.17], [-0.67, 5.63, 26.51]], "largest_force_eV_per_A": 0.079}, "notes_on_the_results": {"warnings": ["The joined cell has rearranged, moving an atom of Ag in AgAlS₂ by 2.8 Å and an atom of Th in Th by 1.6 Å, and another search could end elsewhere.", "The crystals have begun to react or mix, and the values include that. These atoms have lost at least half of their shortest bonds to their own crystal, and are bonded to the other: 2 Ag of AgAlS₂ (from S to Th) and 1 S of AgAlS₂ (from Ag to Th)."]}, "run_times": ["structure search with the learned potential PET-MAD and D3 (138 atoms): 358 s on 16 vCPUs (AMD EPYC).", "r²SCAN+rVV10 potentials and edges of a bulk crystal in our DFT code (8 atoms): 5 s on 16 vCPUs (AMD EPYC).", "HSE06 band edges of a bulk crystal in our DFT code (8 atoms): 9 s on 16 vCPUs (AMD EPYC).", "r²SCAN+rVV10 relaxation of a slab in our DFT code, 4 runs (96 to 138 atoms): 103 to 1,918 s each on 16 vCPUs (AMD EPYC).", "r²SCAN+rVV10 single point of a slab in our DFT code, 5 runs (42 to 138 atoms): 70 to 817 s each on 16 vCPUs (AMD EPYC, Intel Xeon).", "r²SCAN+rVV10 relaxation of a slab in our DFT code (42 atoms): 434 s on 16 vCPUs (AMD EPYC)."]}